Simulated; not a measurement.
{"material": "P4₂/mnm SnO₂(100) on Fmmm Cs₂P₃(001)", "family": "junctions of semiconductors and insulators", "design": {"substrate": "Cs2P3", "film": "SnO2", "fit": 1}, "method": "One abrupt interface between two stoichiometric slabs in vacuum, at 0 K, with the film strained to the substrate. Indices are on the axes of each space group's standard setting. Each crystal was relaxed beforehand in r²SCAN+rVV10 in VASP. The learned potential PET-MAD ranked its faces and endings, and with D3 chose the arrangement, and but for magnetic metals and some other magnets set the film's thinning and inner displacements and each slab's far face, which DFT holds as they are. r²SCAN+rVV10 in our DFT code (PAW, 480 eV, dipole correction) relaxed up to 6 Å on each side of the interface, and the same atoms of each slab alone, for up to three pairs of endings. The values are those of the pair with the highest work of separation less the cost of its two cuts, which is the potential's less what the bare slabs gain in DFT. Band edges are those of the unstrained bulk crystals in HSE06, plus any spin–orbit shift from r²SCAN in VASP, lined up by the atoms' potentials in each slab's middle, and followed to the interface along any field there.", "check_against_measurements": {"summary": "The valence offsets were compared with published measurements on 103 pairs, whatever face was measured, and the conduction offsets on 40, many of them derived from measured gaps. They were 0.91 and 0.93 eV off (root mean square). Half of the valence offsets were within 0.38 eV, but 19 missed by over 1 eV, and the worst by 3.9 eV. Sorted afterwards, those with a face that is said to be made neutral by a partly filled plane, or with a warning of a field, did no better than predicting no change, and those with a gap of over 6 eV were about 1.2 eV off. The work and the dipole are unchecked. About a fifth of the library was added after this comparison: most of its magnets, ordered alloys and semimetals, every crystal of over 24 atoms, and those with Pr, Nd or a noble gas.", "properties": {"valence offset": {"bar": "missed, with a mean error in a change of 0.92 eV, against a bar of 0.35 and 1.76 for predicting no change", "least_change_taken_as_resolved": "0.95 eV"}, "conduction offset": {"bar": "missed, with a mean error in a change of 0.70 eV, against a bar of 0.35 and 1.42 for predicting no change", "least_change_taken_as_resolved": "0.95 eV"}}}, "known_limit": "Our DFT code often warns that a k-mesh, which is shifted off Γ, lacks the crystal's symmetry. For 107 bulk crystals with that warning, the HSE06 gaps were within 0.1 eV of VASP's. Its effect on the slabs is untested.", "warnings": ["Nothing tests how far the two crystals would react in time, or whether this interface could be grown. Other faces, endings or oxygen contents can give very different values."], "caution": "Some of these results are doubtful; see the notes after them.", "substrate": {"formula": "Cs2P3", "space_group": "Fmmm", "lattice_lengths_A": [9.42, 9.976, 14.971], "face": "(001)", "cells_in_the_ending": 1, "outer_planes_before_relaxing": "Cs, P at 1.6 Å, P₂ at 2.7 Å (the cut goes through a plane of Cs₂, and leaves it partly filled, with Cs)", "on_the_relaxed_bare_face": "each element's outermost atom lies at a depth of 0.0 Å for Cs and 1.3 Å for P", "hse06_gap_eV": 1.39, "r2scan_rvv10_gap_without_spin_orbit_coupling_eV": 1.02, "spin_orbit_coupling_included": true, "bare_ionisation_energy_eV": 1.55, "bare_electron_affinity_eV": 0.17}, "film": {"formula": "SnO2", "space_group": "P4_2/mnm", "lattice_lengths_A": [4.752, 4.752, 3.205], "face": "(100)", "cells_in_the_ending": 1, "outer_planes_before_relaxing": "O, Sn at 0.9 Å, O at 1.8 Å, O at 2.4 Å", "on_the_relaxed_bare_face": "each element's outermost atom lies at a depth of 0.0 Å for O and 1.0 Å for Sn", "note": "The lattice lengths are the unstrained crystal's, and the bare levels the strained film's.", "hse06_gap_eV": 2.85, "r2scan_rvv10_gap_without_spin_orbit_coupling_eV": 1.75, "spin_orbit_coupling_included": true, "bare_ionisation_energy_eV": 9.11, "bare_electron_affinity_eV": 6.26}, "fit": "6 cells of SnO₂(100) on 2 of Cs₂P₃(001), with [010] along [100], in 94.0 Å² and 204 atoms; the film is strained by +3.8% and −0.9% in the plane and −1.5% along its normal", "values": {"valence_offset_eV": -2.97, "conduction_offset_eV": -1.51, "work_of_separation_J_per_m2": 0.57, "shortest_distance_across_A": 2.9, "interface_dipole_eV": 4.58, "alignment": "a broken gap (type III), with the lower conduction edge in SnO₂ and the higher valence edge in Cs₂P₃"}, "standard_errors": {"valence_offset_eV": 0.2, "conduction_offset_eV": 0.2, "interface_dipole_eV": 0.2}, "definitions": {"valence_offset_eV": "The film's valence edge less the substrate's.", "conduction_offset_eV": "The film's conduction edge less the substrate's.", "work_of_separation_J_per_m2": "The energy to part the interface into two relaxed slabs, with the film still strained.", "shortest_distance_across_A": "The shortest distance between an atom of the substrate and one of the film.", "interface_dipole_eV": "How far joining raises the film's levels against the substrate's, from where a common vacuum level puts them.", "standard_errors": "Rough allowances for tied endings, a field in a slab, charge in r²SCAN's bands or a semimetal's gap on the k-mesh. They aren't statistical, and leave out the method's own error."}, "search": ["the learned potential PET-MAD, with D3's dispersion, relaxed 32 placings, and has a work of separation of 0.83 J/m² for this one", "Cs₂P₃ ends, before relaxing and in one cell of its face, in Cs, P at 1.6 Å, P₂ at 2.7 Å (the cut goes through a plane of Cs₂, and leaves it partly filled, with Cs)", "SnO₂ ends, before relaxing and in one cell of its face, in O, Sn at 0.9 Å, O at 1.8 Å, O at 2.4 Å"], "other_endings": [], "bonding": "shortest distance across 2.90 Å (O–Cs, the film's atom first); contacts within 1.17 times their covalent radii and 0.7 Å of both atoms' shortest: O–Cs 5.3 per nm² at 2.90–3.47 Å", "structure": {"cell_A": [[-6.468, 6.849, 0.0], [-7.253, -6.849, 0.0], [0.0, 0.0, 57.6]], "symbols": "Cs P P P Cs Cs P P P Cs Cs P P P Cs Cs P P P Cs Cs P P P Cs Cs P P P Cs Cs P P P Cs Cs P P P Cs Cs P P P Cs Cs P P P Cs Cs P P P Cs Cs P P P Cs O Sn O O Sn O O Sn O O Sn O O Sn O O Sn O O Sn O O Sn O O Sn O O Sn O O Sn O O Sn O O Sn O O Sn O O Sn O O Sn O O Sn O O Sn O O Sn O O Sn O O Sn O O Sn O O Sn O O Sn O O Sn O O Sn O O Sn O O Sn O O Sn O O Sn O O Sn O O Sn O O Sn O O Sn O O Sn O O Sn O O Sn O O Sn O O Sn O O Sn O O Sn O O Sn O O Sn O O Sn O O Sn O O Sn O O Sn O O Sn O", "substrate_atoms": 60, "positions_from_the_learned_potential_A": [[-6.66, 3.43, 7.29], [-10.49, -3.42, 8.67], [-4.51, 4.76, 9.75], [-9.22, -4.76, 9.75], [-8.43, -1.41, 10.83], [-5.29, 1.41, 10.83], [-9.2, -4.75, 11.89], [-4.53, 4.75, 11.89], [-10.49, -3.42, 12.98], [-3.43, 0.0, 14.57], [-6.66, 3.42, 14.57], [-6.86, 0.0, 16.15], [-8.52, -5.5, 17.24], [-12.45, -1.35, 17.24], [-4.77, 1.97, 18.31], [-8.95, -1.97, 18.31], [-12.45, -1.35, 19.38], [-8.52, -5.5, 19.38], [-13.72, 0.0, 20.47], [-7.06, -3.42, 22.05], [-10.29, 0.0, 22.05], [-10.49, -3.42, 23.64], [-4.52, 4.74, 24.74], [-9.21, -4.73, 24.75], [-8.39, -1.38, 25.94], [-5.33, 1.39, 25.94], [-9.22, -4.71, 26.89], [-4.53, 4.72, 26.87], [-3.25, 3.44, 27.98], [-6.92, -3.16, 29.98], [-7.06, -3.42, 7.29], [-3.63, -3.42, 8.67], [-4.9, -2.09, 9.75], [-8.82, 2.09, 9.75], [-1.57, -1.41, 10.83], [-12.16, 1.41, 10.83], [-8.8, 2.1, 11.89], [-4.92, -2.1, 11.89], [-3.63, -3.42, 12.98], [-10.29, 0.0, 14.57], [-7.06, -3.42, 14.57], [-7.25, -6.85, 16.15], [-8.13, 1.35, 17.24], [-5.59, -1.35, 17.24], [-5.16, -4.88, 18.31], [-2.09, -1.97, 18.31], [-5.59, -1.35, 19.38], [-8.13, 1.35, 19.38], [-6.86, 0.0, 20.47], [-6.66, 3.42, 22.05], [-3.43, 0.0, 22.05], [-10.09, 3.42, 23.64], [-4.91, -2.11, 24.72], [-8.82, 2.11, 24.73], [-1.53, -1.38, 25.94], [-12.21, 1.39, 25.95], [-8.83, 2.12, 26.86], [-4.9, -2.12, 26.85], [-3.63, -3.42, 27.94], [-6.82, 3.25, 29.93], [-1.47, 1.3, 50.31], [-3.08, 0.58, 49.31], [-2.62, 2.51, 48.44], [-2.16, -0.4, 47.81], [-0.31, 0.06, 46.93], [-4.12, 1.68, 46.03], [-1.3, 1.11, 45.49], [-3.13, 0.63, 44.59], [-2.54, 2.43, 43.68], [-2.13, -0.43, 43.16], [-0.3, 0.06, 42.25], [-4.13, 1.68, 41.34], [-1.3, 1.11, 40.82], [-3.13, 0.63, 39.91], [-2.54, 2.43, 39.0], [-2.13, -0.43, 38.48], [-0.3, 0.06, 37.57], [-4.14, 1.7, 36.62], [-1.29, 1.1, 36.1], [-3.12, 0.62, 35.24], [-2.54, 2.41, 34.27], [-2.2, -0.34, 33.7], [-0.26, 0.04, 32.86], [-4.46, 1.99, 31.69], [-4.71, 4.72, 50.31], [-6.32, 4.0, 49.31], [-5.85, 5.94, 48.44], [-5.39, 3.02, 47.81], [-3.54, 3.48, 46.93], [-7.36, 5.11, 46.03], [-4.53, 4.54, 45.49], [-6.36, 4.05, 44.59], [-5.77, 5.85, 43.68], [-5.37, 3.0, 43.16], [-3.54, 3.48, 42.25], [-7.36, 5.1, 41.34], [-4.53, 4.53, 40.82], [-6.36, 4.05, 39.91], [-5.77, 5.85, 39.0], [-5.37, 3.0, 38.48], [-3.54, 3.48, 37.57], [-7.37, 5.12, 36.62], [-4.53, 4.53, 36.11], [-6.36, 4.05, 35.24], [-5.76, 5.85, 34.27], [-5.44, 3.06, 33.72], [-3.51, 3.43, 32.85], [-7.55, 5.32, 31.78], [-3.89, -0.99, 50.31], [-5.5, -1.71, 49.31], [-5.04, 0.23, 48.44], [-4.57, -2.68, 47.81], [-2.72, -2.22, 46.93], [-6.54, -0.6, 46.03], [-3.72, -1.17, 45.49], [-5.55, -1.66, 44.59], [-4.96, 0.15, 43.68], [-4.55, -2.71, 43.16], [-2.72, -2.23, 42.25], [-6.54, -0.6, 41.34], [-3.72, -1.17, 40.82], [-5.55, -1.66, 39.91], [-4.96, 0.15, 39.0], [-4.55, -2.71, 38.48], [-2.72, -2.23, 37.57], [-6.55, -0.58, 36.62], [-3.7, -1.18, 36.1], [-5.54, -1.67, 35.25], [-4.94, 0.12, 34.28], [-4.63, -2.64, 33.71], [-2.69, -2.24, 32.89], [-6.82, -0.38, 31.74], [-7.12, 2.44, 50.31], [-8.73, 1.72, 49.31], [-8.27, 3.65, 48.44], [-7.81, 0.74, 47.81], [-5.96, 1.2, 46.93], [-9.77, 2.82, 46.03], [-6.95, 2.25, 45.49], [-8.78, 1.77, 44.59], [-8.19, 3.57, 43.68], [-7.78, 0.72, 43.16], [-5.95, 1.2, 42.25], [-9.78, 2.82, 41.34], [-6.95, 2.25, 40.82], [-8.78, 1.77, 39.91], [-8.19, 3.57, 39.0], [-7.78, 0.72, 38.48], [-5.95, 1.2, 37.57], [-9.79, 2.84, 36.62], [-6.94, 2.25, 36.11], [-8.77, 1.77, 35.25], [-8.19, 3.57, 34.29], [-7.85, 0.79, 33.72], [-5.92, 1.13, 32.88], [-9.99, 3.1, 31.75], [-6.31, -3.27, 50.31], [-7.92, -3.99, 49.31], [-7.45, -2.06, 48.44], [-6.99, -4.97, 47.81], [-5.14, -4.51, 46.93], [-8.96, -2.89, 46.03], [-6.13, -3.45, 45.49], [-7.96, -3.94, 44.59], [-7.37, -2.14, 43.68], [-6.97, -4.99, 43.16], [-5.14, -4.51, 42.25], [-8.96, -2.89, 41.34], [-6.13, -3.46, 40.82], [-7.96, -3.94, 39.91], [-7.37, -2.14, 39.0], [-6.97, -4.99, 38.48], [-5.14, -4.51, 37.57], [-8.98, -2.87, 36.62], [-6.13, -3.46, 36.11], [-7.96, -3.94, 35.24], [-7.37, -2.14, 34.3], [-7.02, -4.92, 33.74], [-5.07, -4.55, 32.87], [-9.15, -2.67, 31.79], [-9.54, 0.15, 50.31], [-11.15, -0.56, 49.31], [-10.69, 1.37, 48.44], [-10.23, -1.54, 47.81], [-8.37, -1.08, 46.93], [-12.19, 0.54, 46.03], [-9.37, -0.03, 45.49], [-11.2, -0.51, 44.59], [-10.61, 1.29, 43.68], [-10.2, -1.57, 43.16], [-8.37, -1.09, 42.25], [-12.2, 0.54, 41.34], [-9.37, -0.03, 40.82], [-11.2, -0.51, 39.91], [-10.61, 1.29, 39.0], [-10.2, -1.57, 38.48], [-8.37, -1.09, 37.57], [-12.21, 0.56, 36.62], [-9.36, -0.04, 36.1], [-11.2, -0.52, 35.25], [-10.58, 1.26, 34.28], [-10.29, -1.5, 33.7], [-8.37, -1.11, 32.9], [-12.5, 0.9, 31.69]], "relaxed_positions_A": [[-6.66, 3.43, 7.29], [-10.49, -3.42, 8.67], [-4.51, 4.76, 9.75], [-9.22, -4.76, 9.75], [-8.43, -1.41, 10.83], [-5.29, 1.41, 10.83], [-9.2, -4.75, 11.89], [-4.53, 4.75, 11.89], [-10.49, -3.42, 12.98], [-3.43, 0.0, 14.57], [-6.66, 3.42, 14.57], [-6.86, 0.0, 16.15], [-8.52, -5.5, 17.24], [-12.45, -1.35, 17.24], [-4.77, 1.97, 18.31], [-8.95, -1.97, 18.31], [-12.45, -1.35, 19.38], [-8.52, -5.5, 19.38], [-13.72, 0.0, 20.47], [-7.06, -3.42, 22.05], [-10.29, 0.0, 22.05], [-10.49, -3.42, 23.64], [-4.54, 4.75, 24.75], [-9.18, -4.74, 24.77], [-8.42, -1.38, 25.91], [-5.3, 1.4, 25.94], [-9.19, -4.71, 26.9], [-4.53, 4.74, 26.88], [-3.23, 3.45, 27.99], [-6.98, -3.2, 29.88], [-7.06, -3.42, 7.29], [-3.63, -3.42, 8.67], [-4.9, -2.09, 9.75], [-8.82, 2.09, 9.75], [-1.57, -1.41, 10.83], [-12.16, 1.41, 10.83], [-8.8, 2.1, 11.89], [-4.92, -2.1, 11.89], [-3.63, -3.42, 12.98], [-10.29, 0.0, 14.57], [-7.06, -3.42, 14.57], [-7.25, -6.85, 16.15], [-8.13, 1.35, 17.24], [-5.59, -1.35, 17.24], [-5.16, -4.88, 18.31], [-2.09, -1.97, 18.31], [-5.59, -1.35, 19.38], [-8.13, 1.35, 19.38], [-6.86, 0.0, 20.47], [-6.66, 3.42, 22.05], [-3.43, 0.0, 22.05], [-10.09, 3.42, 23.64], [-4.94, -2.1, 24.74], [-8.79, 2.11, 24.75], [-1.55, -1.38, 25.94], [-12.18, 1.4, 25.96], [-8.81, 2.12, 26.88], [-4.92, -2.1, 26.87], [-3.63, -3.4, 27.97], [-6.75, 3.29, 29.84], [-1.48, 1.3, 50.3], [-3.09, 0.58, 49.29], [-2.62, 2.51, 48.42], [-2.16, -0.4, 47.79], [-0.31, 0.06, 46.91], [-4.12, 1.68, 46.01], [-1.3, 1.11, 45.48], [-3.13, 0.63, 44.58], [-2.54, 2.43, 43.67], [-2.13, -0.43, 43.14], [-0.31, 0.06, 42.23], [-4.13, 1.68, 41.33], [-1.3, 1.11, 40.8], [-3.13, 0.63, 39.89], [-2.54, 2.43, 38.98], [-2.13, -0.43, 38.46], [-0.31, 0.06, 37.55], [-4.13, 1.69, 36.63], [-1.3, 1.1, 36.11], [-3.13, 0.63, 35.22], [-2.56, 2.43, 34.28], [-2.21, -0.33, 33.67], [-0.26, 0.04, 32.83], [-4.43, 1.95, 31.69], [-4.71, 4.72, 50.3], [-6.32, 4.0, 49.29], [-5.85, 5.94, 48.42], [-5.39, 3.02, 47.79], [-3.54, 3.48, 46.91], [-7.36, 5.11, 46.01], [-4.53, 4.54, 45.48], [-6.37, 4.05, 44.58], [-5.78, 5.85, 43.67], [-5.37, 3.0, 43.14], [-3.54, 3.48, 42.23], [-7.36, 5.1, 41.33], [-4.54, 4.53, 40.8], [-6.37, 4.05, 39.89], [-5.78, 5.85, 38.98], [-5.37, 3.0, 38.46], [-3.54, 3.48, 37.55], [-7.36, 5.11, 36.63], [-4.53, 4.53, 36.11], [-6.36, 4.05, 35.21], [-5.78, 5.87, 34.28], [-5.44, 3.06, 33.71], [-3.51, 3.42, 32.82], [-7.52, 5.29, 31.78], [-3.89, -0.99, 50.3], [-5.5, -1.7, 49.29], [-5.04, 0.23, 48.42], [-4.58, -2.68, 47.79], [-2.73, -2.22, 46.91], [-6.54, -0.6, 46.01], [-3.72, -1.17, 45.48], [-5.55, -1.66, 44.58], [-4.96, 0.15, 43.67], [-4.55, -2.71, 43.14], [-2.72, -2.23, 42.23], [-6.55, -0.6, 41.33], [-3.72, -1.17, 40.8], [-5.55, -1.66, 39.89], [-4.96, 0.15, 38.98], [-4.55, -2.71, 38.46], [-2.72, -2.23, 37.55], [-6.55, -0.59, 36.63], [-3.71, -1.18, 36.1], [-5.55, -1.67, 35.23], [-4.96, 0.14, 34.29], [-4.63, -2.63, 33.69], [-2.69, -2.25, 32.85], [-6.78, -0.43, 31.75], [-7.13, 2.44, 50.3], [-8.74, 1.72, 49.29], [-8.27, 3.65, 48.42], [-7.81, 0.74, 47.79], [-5.96, 1.2, 46.91], [-9.78, 2.82, 46.01], [-6.95, 2.25, 45.48], [-8.78, 1.77, 44.58], [-8.19, 3.57, 43.67], [-7.79, 0.72, 43.14], [-5.96, 1.2, 42.23], [-9.78, 2.82, 41.33], [-6.95, 2.25, 40.8], [-8.78, 1.77, 39.89], [-8.19, 3.57, 38.98], [-7.79, 0.72, 38.46], [-5.96, 1.2, 37.55], [-9.79, 2.83, 36.63], [-6.95, 2.25, 36.11], [-8.77, 1.77, 35.23], [-8.21, 3.59, 34.3], [-7.86, 0.79, 33.7], [-5.92, 1.12, 32.85], [-9.94, 3.04, 31.77], [-6.31, -3.27, 50.3], [-7.92, -3.99, 49.29], [-7.46, -2.05, 48.42], [-7.0, -4.97, 47.79], [-5.14, -4.51, 46.91], [-8.96, -2.88, 46.01], [-6.14, -3.45, 45.48], [-7.97, -3.94, 44.58], [-7.38, -2.14, 43.67], [-6.97, -4.99, 43.14], [-5.14, -4.51, 42.23], [-8.96, -2.89, 41.33], [-6.14, -3.46, 40.8], [-7.97, -3.94, 39.89], [-7.38, -2.14, 38.98], [-6.97, -4.99, 38.46], [-5.14, -4.51, 37.55], [-8.97, -2.88, 36.63], [-6.13, -3.46, 36.11], [-7.97, -3.94, 35.22], [-7.4, -2.12, 34.31], [-7.02, -4.92, 33.72], [-5.06, -4.56, 32.85], [-9.12, -2.71, 31.8], [-9.55, 0.15, 50.3], [-11.16, -0.56, 49.29], [-10.69, 1.37, 48.42], [-10.23, -1.54, 47.79], [-8.38, -1.08, 46.91], [-12.19, 0.54, 46.01], [-9.37, -0.03, 45.48], [-11.2, -0.51, 44.58], [-10.61, 1.29, 43.67], [-10.2, -1.57, 43.14], [-8.38, -1.09, 42.23], [-12.2, 0.54, 41.33], [-9.37, -0.03, 40.8], [-11.2, -0.51, 39.89], [-10.61, 1.29, 38.98], [-10.2, -1.57, 38.46], [-8.38, -1.09, 37.55], [-12.2, 0.55, 36.63], [-9.36, -0.04, 36.1], [-11.2, -0.52, 35.22], [-10.61, 1.28, 34.29], [-10.3, -1.49, 33.67], [-8.37, -1.11, 32.87], [-12.46, 0.86, 31.69]], "largest_force_eV_per_A": 0.029}, "notes_on_the_results": {"warnings": ["Cs₂P₃'s bare levels, and so the dipole, are those of its partly filled plane, and may be far from a real surface's. So may the line-up, where the crystals hardly bond.", "The slab of SnO₂ carries a field, by which its levels are put 0.14 eV lower at the interface than in its middle. The values are less sure for that.", "In r²SCAN's narrower gaps the two crystals' bands overlap, so charge that passes between them may make the offsets too small."]}, "run_times": ["structure search with the learned potential PET-MAD and D3 (204 atoms): 430 s on 16 vCPUs (Intel Xeon).", "r²SCAN+rVV10 potentials and edges of a bulk crystal in our DFT code, 2 runs (6 to 10 atoms): 6 to 7 s each on 16 vCPUs (AMD EPYC, Intel Xeon).", "HSE06 band edges of a bulk crystal in our DFT code, 2 runs (6 to 10 atoms): 5 to 12 s each on 16 vCPUs (AMD EPYC, Intel Xeon).", "r²SCAN+rVV10 relaxation of a slab in our DFT code, 3 runs (60 to 204 atoms): 62 to 456 s each on 16 vCPUs (AMD EPYC).", "r²SCAN+rVV10 single point of a slab in our DFT code, 3 runs (60 to 204 atoms): 23 to 161 s each on 16 vCPUs (AMD EPYC)."]}